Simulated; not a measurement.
{"property": "local vibrational modes of a defect", "host": "wurtzite GaN", "formula": "GaN", "defect": "Mn on a site of Ga paired with Si on a site of Ga", "symbol": "Mn_Ga–Si_Ga", "charge": "0", "space_group_of_the_host": "P6_3mc", "series": ["Local modes of Si on a site of Ga paired with another defect, in wurtzite GaN", "Local modes of Mn_Ga–Si_Ga in wurtzite GaN, by charge", "Local modes of Mn_Ga–Si_Ga(0) across hosts"], "method": "Every value is calculated by DFT, and not measured, in the plane-wave PAW program VASP 6.6.1, and is in the meta-GGA r²SCAN unless it's under another method's name. The cell has 72 sites, on the lattice of r²SCAN in our DFT code, with one mean-value k-point, a cutoff of 500 eV and the PAW files Ga_d_GW, Mn_pv, N_GW_new and Si. Each run began with a rough one in PBEsol. The form and spin that it starts from were the lowest at this charge in HSE06, in a search of many sites, shapes and spins in our DFT code, on an earlier build, in which this charge is stable for some Fermi levels. That leaves out states whose carrier spreads into the host's bands. Such a search misses a lower form in about 4% of cases. r²SCAN relaxed that start, and moved the light atom (Si#1) by ±0.02 Å along three axes. The other force constants began as the perfect supercell's in r²SCAN, with guessed springs for new bonds. Those that a local mode needs were then calculated, by further moves along it, until at least 95% of it lay along calculated moves. That analysis is by our own code. To compare methods, the screened hybrid HSE06 and the GGAs PBEsol and RPBE were each set to relax the defect in that cell, and to move it there along the highest of those modes, up to three (only the highest of a degenerate set), allowing for a small change in their shape. All keep that one lattice. Each method's own would change its values. There is no dispersion term, spin–orbit coupling, temperature or zero-point expansion of the lattice.", "lab_check": "For modes of heavier atoms, r²SCAN passed a check against 45 measured lines in semiconductors, with none in an oxide. It found no mode for one. Its harmonic values of the rest were 2.0% off on average and 9% at worst, and its changes between defects in one host were 8% off, with the right sign in 269 of the 270 that were over 3%. HSE06 was about 2% off, and PBEsol and RPBE 3 to 4% too low. Over both H and heavier atoms, 45 isotope shifts were 4.6% off. Most of the measured lines were read in abstracts, reviews and tables, and no mode in a gap of the host's bands was among them.", "known_error": "In 95 defects in oxides, nitrides and other crystals with wide gaps, a cell of about twice this size changed local modes by 0.5% on average and 2.6% at most, but for one that relaxed otherwise. A 2×2×2 k-mesh changed those of about 120 defects by 0.2% on average and 3% at most. Harder PAW files at 950 eV changed 115 defects' modes by 0.5% on average and 7% at most. Moving every atom changed three defects' by at most 0.2%. A mode near a band's edge can count as local in one cell and not in another, and one can be missed if it's weakly localised, above all in a gap, or if it lies mostly on a displaced neighbour. Under 1,000 cm⁻¹ HSE06's values, which come from its forces, are now and then rough. ", "definitions": "A local mode here lies outside the perfect crystal's phonon bands (over 1% above their top, or in a gap and 2.5% clear of them), and has at least 30% of its kinetic energy on the light atoms and their neighbours. The defect's other atoms may have modes of their own, which are given apart, and only where they were calculated and lie over 2% above the bands. The point group is that of the atoms within about 3 Å of the defect, to 0.05 Å. Modes that it makes degenerate are given as one, at their mean, since the cell's shape and its k-points can split them, and can lower the point group too. Wavenumbers are harmonic unless they're called anharmonic, and are for each element's commonest isotope. Whether a mode shows in infrared absorption or Raman scattering isn't calculated. A light atom's force constants and own wavenumbers are with every other atom held, along its three principal axes, and aren't lines of a spectrum. Its quartiles are those of the wavenumbers among which its kinetic energy along that axis is shared once all atoms move. Inside the host's bands these are rough, since they rest mostly on the perfect crystal's force constants, and are no sharp lines. A small v is a vacancy.", "structure_in_r²SCAN": {"shape": "One Mn lies on a 4-fold site of Ga, with 4 N at 2.05 to 2.12 Å. One Si lies on a 4-fold site of Ga, with 4 N at 1.74 to 1.79 Å. Those two atoms are 3.18 Å apart.", "point_group": "Cs", "atoms_Å": {"Si#1": "0.000 0.000 0.000", "N#2": "-0.001 0.099 1.738", "N#3": "-1.464 0.825 -0.603", "N#4": "1.464 0.823 -0.602", "N#5": "0.000 -1.694 -0.582", "Mn#6": "0.000 -1.844 2.587"}, "largest_force_left_eV/Å": 0.003}, "electrons_in_r²SCAN": {"net_spin_μB": 5, "moments_in_the_atoms'_spheres_μB": {"Mn#6": 4.3}, "least_gap_within_one_spin_at_the_k_point_eV": 2.19, "energies_of_other_net_spins_above_it_unrelaxed_eV": {"3 μB": 1.75, "7 μB": 3.59}}, "top_of_the_host's_phonon_bands_in_r²SCAN": "742 cm⁻¹, from the force constants of a perfect cell of 156 sites. Those lack the long-range field of the longest longitudinal optical waves, which may lie higher, or in a gap. Without that field a gap among the optical bands can also close, and a mode in it then isn't listed.", "local_modes": [{"r²SCAN_wavenumber_cm⁻¹": 828, "degeneracy": 1, "lies": "12% above the host's phonon bands", "motion": "It mainly stretches N#2–Si#1.", "shares_of_its_kinetic_energy": {"N#2": 0.7, "Si#1": 0.23}, "moves_for_a_longest_of_1": {"Si#1": "0.00 -0.04 -0.40", "N#2": "0.00 0.15 0.99", "N#3": "-0.05 0.04 0.00", "N#4": "0.05 0.03 0.00"}, "changes_of_bonds_with_those_moves": {"Si#1–N#2": 1.4, "Si#1–N#5": -0.16}, "direction_of_Si#1's_move": "6° from the c axis", "isotopes_in_r²SCAN": [{"change": "³⁰Si in place of ²⁸Si at Si#1", "wavenumber_cm⁻¹": 822, "shift_cm⁻¹": -6.0}, {"change": "¹⁵N in place of ¹⁴N at N#2", "wavenumber_cm⁻¹": 809, "shift_cm⁻¹": -18.9}], "by_method_cm⁻¹": {"r²SCAN": 828, "HSE06": 832, "PBEsol": 803, "RPBE": 822}, "methods'_range_as_%_of_their_mean": 3.4}, {"r²SCAN_wavenumber_cm⁻¹": 773, "degeneracy": 1, "lies": "4% above the host's phonon bands, but so near them that the longest longitudinal optical waves, which the cell lacks, may reach it", "shares_of_its_kinetic_energy": {"N#4": 0.37, "Si#1": 0.23, "N#3": 0.14}, "moves_for_a_longest_of_1": {"Si#1": "-0.55 -0.06 0.06", "N#2": "0.10 0.00 0.03", "N#3": "0.53 -0.22 0.20", "N#4": "0.83 0.42 -0.37", "N#5": "0.09 -0.04 -0.02"}, "changes_of_bonds_with_those_moves": {"Si#1–N#4": 1.5, "Si#1–N#3": -1.02}, "direction_of_Si#1's_move": "84° from the c axis", "isotopes_in_r²SCAN": [{"change": "³⁰Si in place of ²⁸Si at Si#1", "wavenumber_cm⁻¹": 768, "shift_cm⁻¹": -5.6}, {"change": "¹⁵N in place of ¹⁴N at N#4", "wavenumber_cm⁻¹": 771, "shift_cm⁻¹": -2.5}], "by_method_cm⁻¹": {"r²SCAN": 773, "HSE06": 781, "PBEsol": 754, "RPBE": 770}, "methods'_range_as_%_of_their_mean": 3.5}, {"r²SCAN_wavenumber_cm⁻¹": 769, "degeneracy": 1, "lies": "4% above the host's phonon bands, but so near them that the longest longitudinal optical waves, which the cell lacks, may reach it", "motion": "It mainly stretches N#3–Si#1.", "shares_of_its_kinetic_energy": {"N#3": 0.46, "N#4": 0.21, "Si#1": 0.13}, "moves_for_a_longest_of_1": {"Si#1": "0.11 -0.28 0.23", "N#2": "-0.01 0.03 0.10", "N#3": "-0.76 0.48 -0.43", "N#4": "0.51 0.33 -0.31", "N#5": "-0.01 -0.07 -0.07"}, "changes_of_bonds_with_those_moves": {"Si#1–N#2": -0.11, "Si#1–N#4": 0.79, "Si#1–N#3": 1.29}, "isotopes_in_r²SCAN": [{"change": "³⁰Si in place of ²⁸Si at Si#1", "wavenumber_cm⁻¹": 766, "shift_cm⁻¹": -3.3}, {"change": "¹⁵N in place of ¹⁴N at N#3", "wavenumber_cm⁻¹": 755, "shift_cm⁻¹": -14.2}], "by_method_cm⁻¹": {"r²SCAN": 769, "HSE06": 775, "PBEsol": 745, "RPBE": 762}, "methods'_range_as_%_of_their_mean": 3.8}, {"r²SCAN_wavenumber_cm⁻¹": 758, "degeneracy": 1, "lies": "2% above the host's phonon bands, but so near them that the longest longitudinal optical waves, which the cell lacks, may reach it", "motion": "It mainly stretches N#5–Si#1.", "shares_of_its_kinetic_energy": {"N#5": 0.51, "Si#1": 0.15}, "moves_for_a_longest_of_1": {"Si#1": "0.01 0.36 0.11", "N#2": "-0.01 -0.05 0.15", "N#3": "-0.12 0.00 -0.07", "N#4": "0.09 -0.02 -0.05", "N#5": "0.00 -0.94 -0.33"}, "changes_of_bonds_with_those_moves": {"Si#1–N#5": 1.38}, "isotopes_in_r²SCAN": [{"change": "³⁰Si in place of ²⁸Si at Si#1", "wavenumber_cm⁻¹": 755, "shift_cm⁻¹": -3.9}, {"change": "¹⁵N in place of ¹⁴N at N#5", "no_value": "It then mixes with other modes, or no longer counts as local."}]}, {"r²SCAN_wavenumber_cm⁻¹": 494, "degeneracy": 1, "lies": "in the gap between the host's phonon bands, from 342 to 538 cm⁻¹", "motion": "It's mostly a motion of other atoms, with under a tenth of its kinetic energy on Si#1.", "shares_of_its_kinetic_energy": {"N#2": 0.57, "N#5": 0.15, "N#4": 0.06, "N#3": 0.04, "Mn#6": 0.03}, "moves_for_a_longest_of_1": {"Si#1": "0.00 0.08 -0.06", "N#2": "0.00 -1.00 0.10", "N#3": "0.01 0.22 0.12", "N#4": "-0.07 0.31 0.12", "N#5": "0.05 0.22 -0.46", "Mn#6": "0.00 0.11 -0.03"}, "isotopes_in_r²SCAN": [{"change": "¹⁵N in place of ¹⁴N at N#2", "wavenumber_cm⁻¹": 484, "shift_cm⁻¹": -9.9}]}, {"r²SCAN_wavenumber_cm⁻¹": 401, "degeneracy": 1, "lies": "in the gap between the host's phonon bands, from 342 to 538 cm⁻¹", "shares_of_its_kinetic_energy": {"Si#1": 0.41, "N#5": 0.11, "N#2": 0.09, "N#4": 0.04, "N#3": 0.04}, "moves_for_a_longest_of_1": {"Si#1": "0.08 -0.64 -0.77", "N#2": "0.03 -0.17 -0.62", "N#3": "0.04 -0.31 -0.34", "N#4": "0.07 -0.30 -0.36", "N#5": "0.04 -0.57 -0.45", "Mn#6": "0.00 -0.08 0.02"}, "changes_of_bonds_with_those_moves": {"Si#1–N#2": 0.17, "Si#1–N#5": -0.16}, "direction_of_Si#1's_move": "40° from the c axis", "isotopes_in_r²SCAN": [{"change": "³⁰Si in place of ²⁸Si at Si#1", "wavenumber_cm⁻¹": 396, "shift_cm⁻¹": -5.7}]}, {"r²SCAN_wavenumber_cm⁻¹": 399, "degeneracy": 1, "lies": "in the gap between the host's phonon bands, from 342 to 538 cm⁻¹", "shares_of_its_kinetic_energy": {"Si#1": 0.42, "N#3": 0.1, "N#4": 0.1, "N#5": 0.07, "N#2": 0.03}, "moves_for_a_longest_of_1": {"Si#1": "1.00 0.03 0.08", "N#2": "0.33 -0.01 0.06", "N#3": "0.68 -0.11 0.10", "N#4": "0.67 0.14 -0.02", "N#5": "0.55 0.03 0.04"}, "changes_of_bonds_with_those_moves": {"Si#1–N#4": -0.19, "Si#1–N#3": 0.19}, "direction_of_Si#1's_move": "86° from the c axis", "isotopes_in_r²SCAN": [{"change": "³⁰Si in place of ²⁸Si at Si#1", "wavenumber_cm⁻¹": 393, "shift_cm⁻¹": -5.9}]}, {"r²SCAN_wavenumber_cm⁻¹": 386, "degeneracy": 1, "lies": "in the gap between the host's phonon bands, from 342 to 538 cm⁻¹", "shares_of_its_kinetic_energy": {"Si#1": 0.39, "N#2": 0.11, "N#4": 0.06, "N#5": 0.06, "N#3": 0.06, "Mn#6": 0.05}, "moves_for_a_longest_of_1": {"Si#1": "-0.03 -0.78 0.62", "N#2": "-0.01 -0.51 0.55", "N#3": "0.14 -0.42 0.32", "N#4": "-0.18 -0.44 0.33", "N#5": "-0.03 -0.51 0.21", "Mn#6": "0.00 0.21 -0.16"}, "changes_of_bonds_with_those_moves": {"Si#1–N#4": 0.14, "Si#1–N#3": 0.13, "Si#1–N#5": -0.13}, "direction_of_Si#1's_move": "52° from the c axis", "isotopes_in_r²SCAN": [{"change": "³⁰Si in place of ²⁸Si at Si#1", "wavenumber_cm⁻¹": 381, "shift_cm⁻¹": -5.2}]}], "light_atoms_in_r²SCAN": [{"atom": "Si#1", "neighbours_Å": {"N#2": 1.741, "N#4": 1.785, "N#3": 1.785, "N#5": 1.792}, "principal_axes": [{"axis": "-0.01 0.13 0.99", "force_constant_eV/Å²": 32.6, "own_wavenumber_cm⁻¹": 562, "quartiles_cm⁻¹": [390, 400, 770]}, {"axis": "-1.00 0.00 -0.01", "force_constant_eV/Å²": 29.5, "own_wavenumber_cm⁻¹": 536, "quartiles_cm⁻¹": [400, 400, 700]}, {"axis": "0.00 0.99 -0.13", "force_constant_eV/Å²": 28.0, "own_wavenumber_cm⁻¹": 522, "quartiles_cm⁻¹": [390, 400, 660]}]}], "bonds_by_method_Å": {"mean from Si#1 to N#2, N#4, N#3 and N#5": {"r²SCAN": 1.776, "HSE06": 1.777, "PBEsol": 1.784, "RPBE": 1.776}}, "host_crystal": {"primitive_cell_Å": ["3.1839 0.0000 0.0000", "-1.5920 2.7574 0.0000", "0.0000 0.0000 5.1846"], "supercell_matrices": {"72 sites": [[-2, 1, 1], [2, -1, 1], [3, 3, 1]]}}, "run_times": ["r²SCAN relaxation, force constants and local modes, in VASP, in the small cell (72 atoms): 8,840 s on 16 vCPUs (AMD EPYC).", "HSE06 relaxation and displacements, in VASP, in the small cell (72 atoms): 8,098 s on 32 vCPUs (AMD EPYC).", "PBEsol relaxation and displacements, in VASP, in the small cell (72 atoms): 893 s on 16 vCPUs (AMD EPYC).", "RPBE relaxation and displacements, in VASP, in the small cell (72 atoms): 977 s on 16 vCPUs (Intel Xeon).", "r²SCAN single point at another spin, in VASP, in the small cell, 2 runs (72 atoms): 451 to 483 s each on 16 vCPUs (AMD EPYC)."]}